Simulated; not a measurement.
{"reaction": "Hf(CH3O)3Cp + Si(NH2)4 → Hf(CH3O)3(NH2) + Si(NH2)3(cyclo[CHCHCHCHCH])", "site": "Si(NH2)4 stands for an amino group. The surface is silicon nitride.", "what": "Exchange. It breaks Hf–C and Si–N, and makes Hf–N and Si–C.", "abbreviations": {"Cp": "cyclopentadienyl, C5H5"}, "about": "In area-selective deposition, unwanted growth often starts at a few sites or flaws of the surface that should stay bare. This is one first reaction at such a site, of a precursor, a fragment of one, an inhibitor, a co-reactant or a by-product. The second reactant is a small molecule that stands for one site of a surface, and its other groups only cap the bonds that would go on into the solid. It's free in the gas, so it lacks the solid's stiffness, crowding and neighbouring sites, and a cap that bends round and binds can set a value or a trend. Each molecule is taken as a monomer, though some dimerise, as many of Al's do. The entropies and rates are those of two free molecules, so they don't give a chance of sticking to a surface. The reaction was listed by rule, so the same pair may react faster in another way, and its molecules may never have been made. A complex may be held by a cap, and needn't be the lowest. Formulas show which atoms were joined at the start, and no multiple bonds.", "method": {"program": "PySCF 2.15.1, in Gaussian basis sets with density fitting. Elements beyond Kr have scalar-relativistic core potentials, and lighter ones no relativity.", "search": "The learned potential OrbMol-v2 searched each molecule's shapes, conformers and spins. It sought the path from random guesses with the bonds half made, and by drawing the free molecules together, and followed each saddle down on both sides. Isomers of one complex are taken to interconvert freely.", "structures": "The lowest few forms of each molecule and the lowest path's saddles were relaxed in ωB97X-D3(BJ), in def2-TZVP with def2-SVP on C and H. So were that path's intermediates, and the reactants' complex and the deepest one where the potential binds them by over 34 kJ/mol, in one whole spin. That functional also gave the harmonic vibrations (by finite differences), the dipoles, the Mayer bond orders and the Hirshfeld charges, whose free atoms are spherical, spin-restricted Hartree–Fock ones.", "energies": "Single points on those structures in def2-TZVPD, with no counterpoise correction. ωB97M-V is the main method, and each molecule has the spin that is lowest in it. Open shells are unrestricted, and so is a singlet saddle, pair's complex or molecule with a partly filled d shell, where ωB97X-D3(BJ) finds that lower. Those states were tested for stability only in that functional, from which the others start. The d⁰ molecules of Cr, Ru and Os were tested too, unless a doubt says otherwise, but are taken as open shells only where all four functionals prefer that by 8 kJ/mol or more, since exact exchange favours it. Other singlet molecules are restricted and untested. r²SCAN has no exact exchange, and usually puts barriers too low. Spin–orbit coupling is left out, but for the levels of free O, OH and halogen atoms, which are from separate first-order PBE0 runs in our DFT code.", "thermal_terms": "Ideal gases at 1 bar, of rigid rotors with unscaled harmonic vibrations, each in one conformer. The entropy of modes under about 100 cm⁻¹ is damped by Grimme's formula. All the methods share these terms.", "rates": "Transition-state theory from the free reactants over each saddle, with Eckart's tunnelling. That is in series with their meeting, as hard spheres 5 Å across, and with the products' parting, by detailed balance with such a meeting (or for a single product, with its falling apart at kT/h). They're forward rates, in the limit of high pressure, with any complex in a steady state. An error of 10 kJ/mol changes one eightfold at 300 °C. The shared entropies' error can be tenfold too, and isn't in the spread."}, "known_errors": ["Against measurements on small molecules, ωB97M-V missed three of our five marks. Its reaction enthalpies are off by 7 kJ/mol on average (8%) in 27 cases with no transition metal, which passed, and by 20 (24%) in 14 with one, which missed. Its 16 rates of abstraction are off threefold on average, which passed. Its 12 other rates are off twentyfold, and their changes between like cases by 106%, which missed. The worst are its only two of transition metals: Ti(NMe2)4 with NH3 is ten million times too slow, for no known reason, and Fe(CO)4 with H2, which changes spin, 20,000 times too fast. Its 20 activation energies are off by 7 kJ/mol (42%), which missed. In that order CCSD(T), which lacks that Ti case, is off by 6%, 16%, elevenfold, eightfold and 21%. Four more cases have no calculated rate. Nearly all the rates are of silanes and germanes, and none is of Mo, W, Ru, Rh or Ir, nor of an exchange between centres, a silylation, an addition to an oxo or a transfer of O.", "In 47 random cases with a rate, most of them small, a separate search from other random starts gave one over ten times higher in 1 (2%), by 300,000 times, and over ten times lower in 2.", "DFT refines only the potential's lowest saddle for a stage, unless that fails. ", "No site's model was checked against a measurement on a surface. So a small difference between two sites may be chance."], "molecules": {"Hf(CH3O)3Cp": {"spin": "singlet", "reacting_bonds": ["Hf–C 2.51 Å, order 0.32; summed over that group's 5 donor atoms, 1.56"], "charges_e": ["Hf +0.73"], "dipole_D": 1.52, "symmetry_number": 1}, "Si(NH2)4": {"spin": "singlet", "reacting_bonds": ["Si–N 1.72 Å, order 1.18"], "charges_e": ["Si +0.46"], "dipole_D": 0.01, "symmetry_number": 4}, "Hf(CH3O)3(NH2)": {"spin": "singlet", "reacting_bonds": ["Hf–N 2.06 Å, order 1.02"], "charges_e": ["Hf +0.85"], "dipole_D": 0.35, "symmetry_number": 1}, "Si(NH2)3(cyclo[CHCHCHCHCH])": {"spin": "singlet", "reacting_bonds": ["Si–C 1.91 Å, order 0.92"], "charges_e": ["Si +0.45"], "dipole_D": 1.3, "symmetry_number": 1}}, "reaction_enthalpy_at_298_K_kJ_mol": {"ωB97M-V": 129.4, "PW6B95-D3(BJ)": 135.2, "PBE0-D3(BJ)": 124.1, "r²SCAN-D4": 126.1, "range": "11.1 kJ/mol, 9% of their mean size", "signs": "agree"}, "of_which_zero_point_kJ_mol": -10.2, "reaction_entropy_at_298_K_J_mol_K": 58.9, "ωB97M-V_reaction_free_energy_at_1_bar_kJ_mol": {"100 °C": 108.1, "200 °C": 103.0, "300 °C": 98.0, "400 °C": 93.1}, "paths": [{"whole_spin": "singlet", "tries": 272, "path": "The lowest found. A lower one may exist.", "stages": [{"imaginary_mode_cm-1": "174i", "enthalpy_over_the_free_reactants_at_298_K_kJ_mol": {"ωB97M-V": 84.0, "PW6B95-D3(BJ)": 82.1, "PBE0-D3(BJ)": 78.4, "r²SCAN-D4": 78.2, "range": "5.8 kJ/mol, 7% of their mean size", "signs": "agree"}, "of_which_zero_point_kJ_mol": 8.4, "entropy_at_298_K_J_mol_K": -210.1, "parting": ["Hf–C 2.64 Å, order 0.27; summed over that group's 5 donor atoms, 0.46", "Si–N 1.86 Å, order 0.93"], "forming": ["Hf–N 2.28 Å, order 0.55", "Si–C 2.43 Å, order 0.37"], "other_bonds_between_the_two": ["Hf–N 2.39 Å, order 0.39", "C–Si 2.66 Å, order 0.21"], "charge_on_the_first_reactants_atoms_e": -0.18, "structure_Å": "Hf 0.00 0.00 0.00; C 0.29 0.18 3.28; H -0.71 -0.16 3.60; H 0.45 1.20 3.68; H 1.04 -0.49 3.74; O 0.40 0.16 1.89; C 3.14 -0.08 -0.02; H 3.80 0.73 -0.39; H 3.08 0.00 1.08; H 3.63 -1.04 -0.27; O 1.88 0.00 -0.62; C -1.61 -2.72 -0.77; H -1.73 -2.62 -1.87; H -2.61 -2.60 -0.31; H -1.28 -3.76 -0.58; O -0.70 -1.81 -0.27; C -3.10 2.17 -0.65; H -3.65 2.66 -1.46; C -2.88 0.76 -0.53; H -3.11 0.00 -1.28; C -2.47 0.50 0.80; H -2.33 -0.49 1.24; C -2.47 1.74 1.51; H -2.19 1.87 2.55; C -2.87 2.75 0.63; H -2.98 3.81 0.87; N -0.65 3.49 -2.82; H -0.90 3.78 -3.75; H -0.11 4.18 -2.32; Si -1.19 2.01 -2.15; N -2.37 1.68 -3.41; H -3.07 2.38 -3.59; H -2.82 0.77 -3.44; N -0.33 0.44 -2.32; H -0.71 -0.20 -3.01; H 0.66 0.54 -2.51; N -0.23 2.20 -0.56; H 0.70 2.56 -0.74; H -0.69 2.77 0.14"}, {"imaginary_mode_cm-1": "71i", "enthalpy_over_the_free_reactants_at_298_K_kJ_mol": {"ωB97M-V": 82.8, "PW6B95-D3(BJ)": 93.5, "PBE0-D3(BJ)": 85.9, "r²SCAN-D4": 87.7, "range": "10.7 kJ/mol, 12% of their mean size", "signs": "agree"}, "of_which_zero_point_kJ_mol": -0.6, "entropy_at_298_K_J_mol_K": -186.5, "parting": ["Hf–C 3.09 Å, order 0.11; summed over that group's 5 donor atoms, 0.22", "Si–N 2.94 Å, order 0.09"], "forming": ["Hf–N 2.14 Å, order 0.88", "Si–C 1.90 Å, order 0.93"], "other_bonds_between_the_two": ["Hf–N 2.39 Å, order 0.38"], "charge_on_the_first_reactants_atoms_e": -0.04, "structure_Å": "Hf 0.00 0.00 0.00; C -0.89 -2.57 1.73; H -1.72 -3.18 1.32; H -1.30 -1.94 2.55; H -0.15 -3.26 2.17; O -0.31 -1.79 0.73; C 3.15 0.09 0.66; H 3.21 -0.87 1.21; H 3.68 -0.05 -0.31; H 3.70 0.85 1.24; O 1.83 0.48 0.46; C -0.28 -1.76 -2.62; H -1.29 -1.69 -3.09; H -0.28 -2.65 -1.96; H 0.44 -1.94 -3.44; O 0.04 -0.60 -1.92; C -3.26 1.64 -0.75; H -3.98 2.13 -1.44; C -2.79 0.34 -1.30; H -2.28 0.23 -2.26; C -3.09 -0.66 -0.43; H -2.85 -1.72 -0.57; C -3.84 -0.09 0.70; H -4.22 -0.67 1.54; C -3.94 1.25 0.53; H -4.42 1.95 1.20; N -0.28 2.14 -1.03; H 0.49 2.67 -0.64; H -0.12 2.01 -2.02; Si -1.84 2.90 -0.66; N -1.04 1.09 1.52; H -1.87 0.79 2.00; H -0.42 1.52 2.20; N -1.70 3.88 0.73; H -1.62 3.47 1.64; H -2.07 4.82 0.72; N -2.15 3.90 -2.03; H -3.09 4.17 -2.28; H -1.49 4.60 -2.31"}], "lowest_complexes_found": [{"what": "the reactants' complex", "enthalpy_over_the_free_reactants_at_298_K_kJ_mol": {"ωB97M-V": -59.2, "PW6B95-D3(BJ)": -53.8, "PBE0-D3(BJ)": -46.9, "r²SCAN-D4": -49.7, "range": "12.3 kJ/mol, 23% of their mean size", "signs": "agree"}, "entropy_at_298_K_J_mol_K": -207.4, "parting": ["Hf–C 2.54 Å, order 0.33; summed over that group's 5 donor atoms, 1.59", "Si–N 1.77 Å, order 1.02"], "forming": ["Hf–N 2.41 Å, order 0.36", "Si–C 4.71 Å, order 0.00"], "other_bonds_between_the_two": ["Hf–N 2.44 Å, order 0.34"], "charge_on_the_first_reactants_atoms_e": -0.34}, {"what": "an intermediate with both the old and the new bonds", "enthalpy_over_the_free_reactants_at_298_K_kJ_mol": {"ωB97M-V": 62.6, "PW6B95-D3(BJ)": 65.5, "PBE0-D3(BJ)": 59.4, "r²SCAN-D4": 61.9, "range": "6.1 kJ/mol, 10% of their mean size", "signs": "agree"}, "entropy_at_298_K_J_mol_K": -204.5, "parting": ["Hf–C 2.98 Å, order 0.14; summed over that group's 5 donor atoms, 0.29", "Si–N 1.96 Å, order 0.76"], "forming": ["Hf–N 2.26 Å, order 0.59", "Si–C 1.97 Å, order 0.84"], "other_bonds_between_the_two": ["Hf–N 2.33 Å, order 0.46"], "charge_on_the_first_reactants_atoms_e": -0.01}]}], "rates": {"°C": [100, 200, 300, 400], "log10_rate_constant_cm3_per_molecule_and_s": {"ωB97M-V": [-29.2, -26.6, -24.8, -23.6], "PW6B95-D3(BJ)": [-29.4, -26.7, -24.9, -23.6], "PBE0-D3(BJ)": [-28.6, -26.1, -24.4, -23.2], "r²SCAN-D4": [-28.7, -26.1, -24.4, -23.2], "range": [0.8, 0.6, 0.5, 0.4]}, "ωB97M-V_log10_chance_per_collision": [-19.6, -17.0, -15.3, -14.1], "ωB97M-V_limited_at_300_°C_by": "a saddle", "ωB97M-V_tunnelling_factor_at_the_highest_saddle": [1.0, 1.0, 1.0, 1.0]}, "doubts": ["Some of these results are doubtful; see the notes after them."], "notes_on_the_results": {"doubts": ["The highest saddle is also held by another of the model's groups (Hf–N 2.39 Å, order 0.38). Unless that is a neighbouring group of the site itself, a surface may not offer it, so the saddle may lie too low."]}, "run_times": ["search over shapes, conformers and spins, with the learned potential OrbMol-v2 (26 atoms): 138 s on 16 vCPUs (AMD EPYC).", "ωB97X-D3(BJ) relaxations and vibrations, and single points in four functionals, in PySCF (26 atoms): 2,390 s on 16 vCPUs (AMD EPYC).", "search over shapes, conformers and spins, with the learned potential OrbMol-v2, 3 runs (13 to 20 atoms): 44 to 74 s each on 4 vCPUs (AMD EPYC).", "ωB97X-D3(BJ) relaxations and vibrations, and single points in four functionals, in PySCF, 3 runs (13 to 20 atoms): 249 to 1,267 s each on 8 vCPUs (AMD EPYC).", "search for a reaction's path, with the learned potential OrbMol-v2, 2 runs (39 atoms): 4,351 to 5,487 s each on 16 vCPUs (AMD EPYC).", "ωB97X-D3(BJ) saddle search and vibrations, and single points in four functionals, in PySCF, 2 runs (39 atoms): 7,789 to 8,863 s each on 32 vCPUs (AMD EPYC).", "ωB97X-D3(BJ) relaxation of a complex, its vibrations, and single points in four functionals, in PySCF, 2 runs (39 atoms): 8,185 to 11,657 s each on 32 vCPUs (AMD EPYC)."]}